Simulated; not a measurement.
{"formula": "Ba3Ca2Ge2N6", "space_group": "C2/c", "property": "infrared spectrum", "method": {"name": "r²SCAN, from the harmonic vibrations at Γ and the Born charges", "program": "dft", "known_error": "In our tests of r²SCAN on 200 measured infrared and Raman lines of 41 crystals, half of the frequencies were within 1.6% and nine in ten within 7%, soft ones worst, but no intensity was compared with a measurement."}, "notes": ["By symmetry, the optical modes are 19Ag + 20Bg, seen in Raman spectra alone; and 18Au + 18Bu, seen in infrared spectra alone.", "Only a few kinds of bond are examined in naming a mode's motion, so it may also stretch others.", "The lines are at their harmonic, transverse frequencies. Stability away from Γ wasn't calculated. Intensities are areas, averaged over directions and for a mole of the formula as it's written. A relative one has the largest as 100, and is null where symmetry forbids the line. Brackets give the direction of the field that is absorbed. Only the main shares of the kinetic energy are given.", "The remaining notes are on the crystal's structure and ground state.", "The gap in r²SCAN is typically 20 to 30% too narrow, by our tests."], "structure": {"cell": {"a": 10.241, "b": 6.894, "c": 13.647, "beta": 101.2}, "sites": [["Ba", "4e", 0, 0.1021, 0.25], ["Ba", "8f", 0.0571, 0.2373, 0.992], ["Ca", "8f", 0.152, 0.4325, 0.7187], ["Ge", "8f", 0.2194, 0.3584, 0.4181], ["N", "8f", 0.0547, 0.4653, 0.3682], ["N", "8f", 0.164, 0.0957, 0.6673], ["N", "8f", 0.2088, 0.081, 0.4432]], "relaxed_in": "r²SCAN", "starting_structure": "a guess, made by putting other elements into another crystal's structure, and relaxing or resizing it with learned potentials"}, "values": {"infrared_active_lines": 36, "strongest_line_cm-1": 647, "its_intensity_km_per_mol": 2361, "total_intensity_km_per_mol": 13041, "highest_polar_longitudinal_frequency_cm-1": 740, "lines": [{"frequency_cm-1": 47, "symmetry": "Au (∥ b)", "relative_intensity": 0, "raman_active": false, "kinetic_energy": "Ba 88%"}, {"frequency_cm-1": 49, "symmetry": "Bu (⊥ b)", "relative_intensity": 0, "raman_active": false, "kinetic_energy": "Ba 87%"}, {"frequency_cm-1": 51, "symmetry": "Bg", "relative_intensity": null, "raman_active": true, "kinetic_energy": "Ba 68%, Ca 21%"}, {"frequency_cm-1": 67, "symmetry": "Ag", "relative_intensity": null, "raman_active": true, "kinetic_energy": "Ba 69%, Ca 16%"}, {"frequency_cm-1": 72, "symmetry": "Bu (⊥ b)", "relative_intensity": 0, "raman_active": false, "kinetic_energy": "Ba 83%"}, {"frequency_cm-1": 75, "symmetry": "Ag", "relative_intensity": null, "raman_active": true, "kinetic_energy": "Ba 88%"}, {"frequency_cm-1": 78, "symmetry": "Bg", "relative_intensity": null, "raman_active": true, "kinetic_energy": "Ba 93%"}, {"frequency_cm-1": 81, "symmetry": "Au (∥ b)", "relative_intensity": 5, "raman_active": false, "kinetic_energy": "Ba 65%"}, {"frequency_cm-1": 82, "symmetry": "Bu (⊥ b)", "relative_intensity": 11, "raman_active": false, "kinetic_energy": "Ba 43%, Ge 26%, N 23%"}, {"frequency_cm-1": 89, "symmetry": "Bg", "relative_intensity": null, "raman_active": true, "kinetic_energy": "Ba 82%"}, {"frequency_cm-1": 93, "symmetry": "Ag", "relative_intensity": null, "raman_active": true, "kinetic_energy": "Ba 97%"}, {"frequency_cm-1": 95, "symmetry": "Au (∥ b)", "relative_intensity": 0, "raman_active": false, "kinetic_energy": "Ba 91%"}, {"frequency_cm-1": 99, "symmetry": "Bg", "relative_intensity": null, "raman_active": true, "kinetic_energy": "Ba 76%"}, {"frequency_cm-1": 106, "symmetry": "Bg", "relative_intensity": null, "raman_active": true, "kinetic_energy": "Ba 86%"}, {"frequency_cm-1": 114, "symmetry": "Bu (⊥ b)", "relative_intensity": 16, "raman_active": false, "kinetic_energy": "Ba 36%, Ge 33%, N 22%"}, {"frequency_cm-1": 116, "symmetry": "Au (∥ b)", "relative_intensity": 3, "raman_active": false, "kinetic_energy": "Ba 53%, N 21%, Ge 20%"}, {"frequency_cm-1": 116, "symmetry": "Ag", "relative_intensity": null, "raman_active": true, "kinetic_energy": "Ba 89%"}, {"frequency_cm-1": 128, "symmetry": "Bu (⊥ b)", "relative_intensity": 2, "raman_active": false, "kinetic_energy": "Ba 62%, Ge 22%"}, {"frequency_cm-1": 135, "symmetry": "Bg", "relative_intensity": null, "raman_active": true, "kinetic_energy": "Ba 32%, Ca 31%, N 29%"}, {"frequency_cm-1": 140, "symmetry": "Au (∥ b)", "relative_intensity": 4, "raman_active": false, "kinetic_energy": "Ge 38%, Ca 28%, Ba 20%"}, {"frequency_cm-1": 145, "symmetry": "Ag", "relative_intensity": null, "raman_active": true, "kinetic_energy": "Ca 37%, N 35%, Ge 16%"}, {"frequency_cm-1": 145, "symmetry": "Bu (⊥ b)", "relative_intensity": 3, "raman_active": false, "kinetic_energy": "Ca 58%, Ba 28%"}, {"frequency_cm-1": 158, "symmetry": "Ag", "relative_intensity": null, "raman_active": true, "kinetic_energy": "Ca 62%, Ba 23%"}, {"frequency_cm-1": 165, "symmetry": "Bu (⊥ b)", "relative_intensity": 19, "raman_active": false, "kinetic_energy": "Ba 38%, Ge 37%, N 23%", "motion": "shifts Ge₂N₆ groups"}, {"frequency_cm-1": 165, "symmetry": "Au (∥ b)", "relative_intensity": 9, "raman_active": false, "kinetic_energy": "Ge 36%, Ca 29%, N 19%"}, {"frequency_cm-1": 166, "symmetry": "Bg", "relative_intensity": null, "raman_active": true, "kinetic_energy": "N 32%, Ba 32%, Ca 21%"}, {"frequency_cm-1": 171, "symmetry": "Au (∥ b)", "relative_intensity": 0, "raman_active": false, "kinetic_energy": "Ge 48%, Ca 36%"}, {"frequency_cm-1": 178, "symmetry": "Ag", "relative_intensity": null, "raman_active": true, "kinetic_energy": "Ge 60%, N 32%", "motion": "turns Ge₂N₆ groups"}, {"frequency_cm-1": 181, "symmetry": "Bg", "relative_intensity": null, "raman_active": true, "kinetic_energy": "Ca 45%, Ge 36%"}, {"frequency_cm-1": 189, "symmetry": "Bg", "relative_intensity": null, "raman_active": true, "kinetic_energy": "N 54%, Ge 30%", "motion": "turns Ge₂N₆ groups"}, {"frequency_cm-1": 203, "symmetry": "Ag", "relative_intensity": null, "raman_active": true, "kinetic_energy": "N 64%, Ge 15%", "motion": "turns Ge₂N₆ groups"}, {"frequency_cm-1": 216, "symmetry": "Au (∥ b)", "relative_intensity": 4, "raman_active": false, "kinetic_energy": "Ca 49%, N 33%, Ge 16%"}, {"frequency_cm-1": 228, "symmetry": "Ag", "relative_intensity": null, "raman_active": true, "kinetic_energy": "Ca 55%, Ge 33%"}, {"frequency_cm-1": 230, "symmetry": "Bu (⊥ b)", "relative_intensity": 0, "raman_active": false, "kinetic_energy": "Ca 65%, N 30%"}, {"frequency_cm-1": 232, "symmetry": "Bg", "relative_intensity": null, "raman_active": true, "kinetic_energy": "Ca 37%, Ge 31%, N 25%"}, {"frequency_cm-1": 245, "symmetry": "Bu (⊥ b)", "relative_intensity": 27, "raman_active": false, "kinetic_energy": "Ca 52%, N 40%"}, {"frequency_cm-1": 256, "symmetry": "Bg", "relative_intensity": null, "raman_active": true, "kinetic_energy": "Ca 71%, Ge 16%"}, {"frequency_cm-1": 261, "symmetry": "Au (∥ b)", "relative_intensity": 0, "raman_active": false, "kinetic_energy": "Ca 89%"}, {"frequency_cm-1": 264, "symmetry": "Ag", "relative_intensity": null, "raman_active": true, "kinetic_energy": "Ca 63%, N 27%"}, {"frequency_cm-1": 272, "symmetry": "Au (∥ b)", "relative_intensity": 1, "raman_active": false, "kinetic_energy": "N 73%, Ca 18%", "motion": "bends Ge₂N₆ groups"}, {"frequency_cm-1": 276, "symmetry": "Bu (⊥ b)", "relative_intensity": 8, "raman_active": false, "kinetic_energy": "Ca 54%, N 27%"}, {"frequency_cm-1": 292, "symmetry": "Bg", "relative_intensity": null, "raman_active": true, "kinetic_energy": "N 74%, Ge 18%", "motion": "bends Ge₂N₆ groups"}, {"frequency_cm-1": 294, "symmetry": "Bu (⊥ b)", "relative_intensity": 8, "raman_active": false, "kinetic_energy": "N 92%", "motion": "bends Ge₂N₆ groups"}, {"frequency_cm-1": 297, "symmetry": "Ag", "relative_intensity": null, "raman_active": true, "kinetic_energy": "N 44%, Ge 42%", "motion": "bends Ge₂N₆ groups"}, {"frequency_cm-1": 301, "symmetry": "Bg", "relative_intensity": null, "raman_active": true, "kinetic_energy": "N 72%, Ge 21%", "motion": "bends Ge₂N₆ groups"}, {"frequency_cm-1": 315, "symmetry": "Ag", "relative_intensity": null, "raman_active": true, "kinetic_energy": "N 39%, Ge 35%, Ca 25%", "motion": "bends Ge₂N₆ groups"}, {"frequency_cm-1": 321, "symmetry": "Au (∥ b)", "relative_intensity": 3, "raman_active": false, "kinetic_energy": "N 82%", "motion": "bends Ge₂N₆ groups"}, {"frequency_cm-1": 333, "symmetry": "Bg", "relative_intensity": null, "raman_active": true, "kinetic_energy": "N 46%, Ge 40%", "motion": "bends Ge₂N₆ groups"}, {"frequency_cm-1": 334, "symmetry": "Ag", "relative_intensity": null, "raman_active": true, "kinetic_energy": "N 80%, Ge 19%", "motion": "bends Ge₂N₆ groups"}, {"frequency_cm-1": 348, "symmetry": "Bg", "relative_intensity": null, "raman_active": true, "kinetic_energy": "N 58%, Ge 27%"}, {"frequency_cm-1": 348, "symmetry": "Bu (⊥ b)", "relative_intensity": 28, "raman_active": false, "kinetic_energy": "N 89%", "motion": "bends Ge₂N₆ groups"}, {"frequency_cm-1": 355, "symmetry": "Ag", "relative_intensity": null, "raman_active": true, "kinetic_energy": "N 77%", "motion": "bends Ge₂N₆ groups"}, {"frequency_cm-1": 364, "symmetry": "Au (∥ b)", "relative_intensity": 49, "raman_active": false, "kinetic_energy": "N 86%", "motion": "bends Ge₂N₆ groups"}, {"frequency_cm-1": 371, "symmetry": "Bu (⊥ b)", "relative_intensity": 33, "raman_active": false, "kinetic_energy": "N 76%, Ge 20%", "motion": "bends Ge₂N₆ groups"}, {"frequency_cm-1": 391, "symmetry": "Au (∥ b)", "relative_intensity": 6, "raman_active": false, "kinetic_energy": "N 73%, Ge 25%", "motion": "bends Ge₂N₆ groups"}, {"frequency_cm-1": 403, "symmetry": "Bu (⊥ b)", "relative_intensity": 49, "raman_active": false, "kinetic_energy": "N 81%, Ge 18%", "motion": "bends Ge₂N₆ groups"}, {"frequency_cm-1": 415, "symmetry": "Au (∥ b)", "relative_intensity": 2, "raman_active": false, "kinetic_energy": "N 97%", "motion": "bends Ge₂N₆ groups"}, {"frequency_cm-1": 432, "symmetry": "Ag", "relative_intensity": null, "raman_active": true, "kinetic_energy": "N 88%", "motion": "bends Ge₂N₆ groups"}, {"frequency_cm-1": 453, "symmetry": "Bg", "relative_intensity": null, "raman_active": true, "kinetic_energy": "N 88%", "motion": "bends Ge₂N₆ groups"}, {"frequency_cm-1": 505, "symmetry": "Au (∥ b)", "relative_intensity": 65, "raman_active": false, "kinetic_energy": "N 80%, Ge 20%", "motion": "stretches Ge–N"}, {"frequency_cm-1": 507, "symmetry": "Bu (⊥ b)", "relative_intensity": 2, "raman_active": false, "kinetic_energy": "N 79%, Ge 21%", "motion": "stretches Ge–N"}, {"frequency_cm-1": 508, "symmetry": "Bg", "relative_intensity": null, "raman_active": true, "kinetic_energy": "N 97%", "motion": "stretches Ge–N antisymmetrically"}, {"frequency_cm-1": 510, "symmetry": "Ag", "relative_intensity": null, "raman_active": true, "kinetic_energy": "N 98%", "motion": "stretches Ge–N antisymmetrically"}, {"frequency_cm-1": 524, "symmetry": "Bu (⊥ b)", "relative_intensity": 56, "raman_active": false, "kinetic_energy": "N 83%, Ge 16%", "motion": "stretches Ge–N"}, {"frequency_cm-1": 590, "symmetry": "Ag", "relative_intensity": null, "raman_active": true, "kinetic_energy": "N 96%", "motion": "stretches Ge–N symmetrically"}, {"frequency_cm-1": 591, "symmetry": "Bg", "relative_intensity": null, "raman_active": true, "kinetic_energy": "N 96%", "motion": "stretches Ge–N symmetrically"}, {"frequency_cm-1": 592, "symmetry": "Au (∥ b)", "relative_intensity": 0, "raman_active": false, "kinetic_energy": "N 88%", "motion": "stretches Ge–N"}, {"frequency_cm-1": 647, "symmetry": "Bu (⊥ b)", "relative_intensity": 100, "raman_active": false, "kinetic_energy": "N 88%", "motion": "stretches Ge–N antisymmetrically"}, {"frequency_cm-1": 653, "symmetry": "Bg", "relative_intensity": null, "raman_active": true, "kinetic_energy": "N 87%", "motion": "stretches Ge–N antisymmetrically"}, {"frequency_cm-1": 661, "symmetry": "Ag", "relative_intensity": null, "raman_active": true, "kinetic_energy": "N 88%", "motion": "stretches Ge–N antisymmetrically"}, {"frequency_cm-1": 662, "symmetry": "Au (∥ b)", "relative_intensity": 0, "raman_active": false, "kinetic_energy": "N 88%", "motion": "stretches Ge–N antisymmetrically"}, {"frequency_cm-1": 696, "symmetry": "Bu (⊥ b)", "relative_intensity": 24, "raman_active": false, "kinetic_energy": "N 97%", "motion": "stretches Ge–N symmetrically"}, {"frequency_cm-1": 713, "symmetry": "Au (∥ b)", "relative_intensity": 11, "raman_active": false, "kinetic_energy": "N 95%", "motion": "stretches Ge–N symmetrically"}, {"frequency_cm-1": 719, "symmetry": "Ag", "relative_intensity": null, "raman_active": true, "kinetic_energy": "N 94%", "motion": "stretches Ge–N symmetrically"}, {"frequency_cm-1": 721, "symmetry": "Bg", "relative_intensity": null, "raman_active": true, "kinetic_energy": "N 94%", "motion": "stretches Ge–N symmetrically"}]}, "ground_state": {"method": "r²SCAN", "program": "dft", "energy_above_hull_meV_per_atom": 0, "magnetic_order": "none"}, "notes_on_the_results": {"notes": ["The Born charges, as means over directions and each element's atoms, are 2.66 for Ba, 2.23 for Ca, 2.57 for Ge and −2.93 for N. A line's dipole needn't follow from the mean Born charges, since their principal values run from 2.08 to 3.22 for Ba, from 1.46 to 2.84 for Ca, from 1.58 to 3.33 for Ge and from −4.00 to −2.25 for N."]}, "run_times": {"this_property": ["r²SCAN DFPT Γ-point phonons, permittivity and Born charges with their ground state (26 atoms, 32 k-points, further k-points of its own for the field's response): 70 s on 16 vCPUs (AMD EPYC)."]}}